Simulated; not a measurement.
{"series": "Single impacts of Xe at 4 eV on bare Pt(111), at 45° from the normal", "what_changes": "the aim, and with it the azimuth", "about": "These values are gathered from the members' own records, and the series may have further members that aren't given here. A pair of members is compared in the methods that have both. The methods disagree on it if two put it in opposite orders, each by more than any stated margin, and it's otherwise too close to tell if one is within that margin. Signs are counted likewise. A percentage is null where the mean size is within the margin. Agreement between methods doesn't show that they're right.", "quantities": [{"quantity": "the share of its energy that the projectile takes away, in %", "methods_and_checks": ["Each value is from one trajectory of a neutral atom into a slab at rest, by Born–Oppenheimer dynamics in VASP in the functional that is named. In r²SCAN this method passed our check against measured scattering and trapping of noble gases on Pt and W, which doesn't test damage or sputtering. The periodic cells are small, which can change what leaves and the damage. Such cells were tested against much larger ones with Ar, on a learned potential. Where either cell lost an atom off its top, both lost as many in about 70%. The counts of broken bonds differed by 28% of their mean. Bonds are judged by distance."], "members": [{"member": "point 1 of an evenly scattered sequence", "note": "In r²SCAN: The Xe is reflected, and keeps 2.20 eV (55.0% of its energy). Nothing else leaves within 430 fs. No bond is left broken or new.", "r²SCAN": 55.0, "PBEsol": 47.4, "RPBE": 66.8}, {"member": "point 2 of an evenly scattered sequence", "note": "In r²SCAN: The Xe is reflected, and keeps 2.32 eV (58.0% of its energy). Nothing else leaves within 449 fs. No bond is left broken or new.", "r²SCAN": 58.0}, {"member": "point 3 of an evenly scattered sequence", "note": "In r²SCAN: The Xe is reflected, and keeps 2.49 eV (62.2% of its energy). Nothing else leaves within 461 fs. No bond is left broken or new.", "r²SCAN": 62.2}, {"member": "point 4 of an evenly scattered sequence", "note": "In r²SCAN: The Xe is reflected, and keeps 2.09 eV (52.3% of its energy). Nothing else leaves within 484 fs. No bond is left broken or new.", "r²SCAN": 52.3}, {"member": "point 5 of an evenly scattered sequence", "note": "In r²SCAN: The Xe is reflected, and keeps 2.44 eV (61.0% of its energy). Nothing else leaves within 502 fs. No bond is left broken or new.", "r²SCAN": 61.0}, {"member": "point 6 of an evenly scattered sequence", "note": "In r²SCAN: The Xe is reflected, and keeps 2.72 eV (68.1% of its energy). Nothing else leaves within 478 fs. No bond is left broken or new.", "r²SCAN": 68.1}, {"member": "point 7 of an evenly scattered sequence", "note": "In r²SCAN: The Xe is reflected, and keeps 2.67 eV (66.6% of its energy). Nothing else leaves within 496 fs. No bond is left broken or new.", "r²SCAN": 66.6}, {"member": "point 8 of an evenly scattered sequence", "note": "In r²SCAN: The Xe is reflected, and keeps 2.40 eV (59.9% of its energy). Nothing else leaves within 509 fs. No bond is left broken or new.", "r²SCAN": 59.9}, {"member": "point 9 of an evenly scattered sequence", "note": "In r²SCAN: The Xe is reflected, and keeps 2.51 eV (62.7% of its energy). Nothing else leaves within 527 fs. No bond is left broken or new.", "r²SCAN": 62.7}, {"member": "point 10 of an evenly scattered sequence", "note": "In r²SCAN: The Xe is reflected, and keeps 2.15 eV (53.7% of its energy). Nothing else leaves within 484 fs. No bond is left broken or new.", "r²SCAN": 53.7}, {"member": "point 11 of an evenly scattered sequence", "note": "In r²SCAN: The Xe is reflected, and keeps 2.28 eV (57.0% of its energy). Nothing else leaves within 443 fs. No bond is left broken or new.", "r²SCAN": 57.0}, {"member": "point 12 of an evenly scattered sequence", "note": "In r²SCAN: The Xe is reflected, and keeps 2.49 eV (62.2% of its energy). Nothing else leaves within 448 fs. No bond is left broken or new.", "r²SCAN": 62.2}, {"member": "point 13 of an evenly scattered sequence", "note": "In r²SCAN: The Xe is reflected, and keeps 2.49 eV (62.2% of its energy). Nothing else leaves within 497 fs. No bond is left broken or new. Its own record lists a doubt.", "r²SCAN": 62.2}, {"member": "point 14 of an evenly scattered sequence", "note": "In r²SCAN: The Xe is reflected, and keeps 2.63 eV (65.7% of its energy). Nothing else leaves within 467 fs. No bond is left broken or new.", "r²SCAN": 65.7}, {"member": "point 15 of an evenly scattered sequence", "note": "In r²SCAN: The Xe is reflected, and keeps 2.15 eV (53.8% of its energy). Nothing else leaves within 436 fs. No bond is left broken or new.", "r²SCAN": 53.8}, {"member": "point 16 of an evenly scattered sequence", "note": "In r²SCAN: The Xe is reflected, and keeps 2.54 eV (63.5% of its energy). Nothing else leaves within 527 fs. No bond is left broken or new.", "r²SCAN": 63.5}, {"member": "point 17 of an evenly scattered sequence", "note": "In r²SCAN: The Xe is reflected, and keeps 2.52 eV (63.0% of its energy). Nothing else leaves within 455 fs. No bond is left broken or new.", "r²SCAN": 63.0}, {"member": "point 18 of an evenly scattered sequence", "note": "In r²SCAN: The Xe is reflected, and keeps 2.29 eV (57.2% of its energy). Nothing else leaves within 449 fs. No bond is left broken or new.", "r²SCAN": 57.2}, {"member": "point 19 of an evenly scattered sequence", "note": "In r²SCAN: The Xe is reflected, and keeps 2.34 eV (58.6% of its energy). Nothing else leaves within 473 fs. No bond is left broken or new.", "r²SCAN": 58.6}, {"member": "point 20 of an evenly scattered sequence", "note": "In r²SCAN: The Xe is reflected, and keeps 2.11 eV (52.7% of its energy). Nothing else leaves within 437 fs. No bond is left broken or new.", "r²SCAN": 52.7}, {"member": "point 21 of an evenly scattered sequence", "note": "In r²SCAN: The Xe is reflected, and keeps 2.73 eV (68.3% of its energy). Nothing else leaves within 503 fs. No bond is left broken or new.", "r²SCAN": 68.3}, {"member": "point 22 of an evenly scattered sequence", "note": "In r²SCAN: The Xe is reflected, and keeps 2.70 eV (67.5% of its energy). Nothing else leaves within 491 fs. No bond is left broken or new.", "r²SCAN": 67.5}, {"member": "point 23 of an evenly scattered sequence", "note": "In r²SCAN: The Xe is reflected, and keeps 2.38 eV (59.4% of its energy). Nothing else leaves within 520 fs. No bond is left broken or new.", "r²SCAN": 59.4}, {"member": "point 24 of an evenly scattered sequence", "note": "In r²SCAN: The Xe is reflected, and keeps 2.48 eV (61.9% of its energy). Nothing else leaves within 449 fs. No bond is left broken or new.", "r²SCAN": 61.9}]}, {"quantity": "the projectile's greatest depth beneath the host's highest atom, in Å", "methods_and_checks": ["Each value is from one trajectory of a neutral atom into a slab at rest, by Born–Oppenheimer dynamics in VASP in the functional that is named. In r²SCAN this method passed our check against measured scattering and trapping of noble gases on Pt and W, which doesn't test damage or sputtering."], "members": [{"member": "point 1 of an evenly scattered sequence", "r²SCAN": -2.05, "PBEsol": -2.01, "RPBE": -2.15}, {"member": "point 2 of an evenly scattered sequence", "r²SCAN": -1.94}, {"member": "point 3 of an evenly scattered sequence", "r²SCAN": -1.97}, {"member": "point 4 of an evenly scattered sequence", "r²SCAN": -1.9}, {"member": "point 5 of an evenly scattered sequence", "r²SCAN": -2.04}, {"member": "point 6 of an evenly scattered sequence", "r²SCAN": -2.18}, {"member": "point 7 of an evenly scattered sequence", "r²SCAN": -2.07}, {"member": "point 8 of an evenly scattered sequence", "r²SCAN": -1.94}, {"member": "point 9 of an evenly scattered sequence", "r²SCAN": -2.02}, {"member": "point 10 of an evenly scattered sequence", "r²SCAN": -1.96}, {"member": "point 11 of an evenly scattered sequence", "r²SCAN": -1.99}, {"member": "point 12 of an evenly scattered sequence", "r²SCAN": -2.11}, {"member": "point 13 of an evenly scattered sequence", "note": "Its own record lists a doubt.", "r²SCAN": -2.08}, {"member": "point 14 of an evenly scattered sequence", "r²SCAN": -1.98}, {"member": "point 15 of an evenly scattered sequence", "r²SCAN": -2.06}, {"member": "point 16 of an evenly scattered sequence", "r²SCAN": -2.06}, {"member": "point 17 of an evenly scattered sequence", "r²SCAN": -1.98}, {"member": "point 18 of an evenly scattered sequence", "r²SCAN": -2.05}, {"member": "point 19 of an evenly scattered sequence", "r²SCAN": -1.98}, {"member": "point 20 of an evenly scattered sequence", "r²SCAN": -1.98}, {"member": "point 21 of an evenly scattered sequence", "r²SCAN": -2.15}, {"member": "point 22 of an evenly scattered sequence", "r²SCAN": -2.1}, {"member": "point 23 of an evenly scattered sequence", "r²SCAN": -1.93}, {"member": "point 24 of an evenly scattered sequence", "r²SCAN": -2.01}]}, {"quantity": "the greatest kinetic energy of any of the slab's atoms, in eV", "methods_and_checks": ["Each value is from one trajectory of a neutral atom into a slab at rest, by Born–Oppenheimer dynamics in VASP in the functional that is named. In r²SCAN this method passed our check against measured scattering and trapping of noble gases on Pt and W, which doesn't test damage or sputtering."], "members": [{"member": "point 1 of an evenly scattered sequence", "r²SCAN": 0.95, "PBEsol": 1.19, "RPBE": 0.62}, {"member": "point 2 of an evenly scattered sequence", "r²SCAN": 0.53}, {"member": "point 3 of an evenly scattered sequence", "r²SCAN": 0.34}, {"member": "point 4 of an evenly scattered sequence", "r²SCAN": 0.47}, {"member": "point 5 of an evenly scattered sequence", "r²SCAN": 0.58}, {"member": "point 6 of an evenly scattered sequence", "r²SCAN": 0.67}, {"member": "point 7 of an evenly scattered sequence", "r²SCAN": 0.49}, {"member": "point 8 of an evenly scattered sequence", "r²SCAN": 0.3}, {"member": "point 9 of an evenly scattered sequence", "r²SCAN": 0.37}, {"member": "point 10 of an evenly scattered sequence", "r²SCAN": 0.61}, {"member": "point 11 of an evenly scattered sequence", "r²SCAN": 0.68}, {"member": "point 12 of an evenly scattered sequence", "r²SCAN": 0.76}, {"member": "point 13 of an evenly scattered sequence", "note": "Its own record lists a doubt.", "r²SCAN": 0.35}, {"member": "point 14 of an evenly scattered sequence", "r²SCAN": 0.22}, {"member": "point 15 of an evenly scattered sequence", "r²SCAN": 0.98}, {"member": "point 16 of an evenly scattered sequence", "r²SCAN": 0.35}, {"member": "point 17 of an evenly scattered sequence", "r²SCAN": 0.33}, {"member": "point 18 of an evenly scattered sequence", "r²SCAN": 0.83}, {"member": "point 19 of an evenly scattered sequence", "r²SCAN": 0.49}, {"member": "point 20 of an evenly scattered sequence", "r²SCAN": 0.8}, {"member": "point 21 of an evenly scattered sequence", "r²SCAN": 0.58}, {"member": "point 22 of an evenly scattered sequence", "r²SCAN": 0.53}, {"member": "point 23 of an evenly scattered sequence", "r²SCAN": 0.3}, {"member": "point 24 of an evenly scattered sequence", "r²SCAN": 0.34}]}, {"quantity": "the potential energy at the step with the greatest force on the projectile, in eV", "methods_and_checks": ["Single points in VASP on structures from one r²SCAN trajectory for each member, counted from the slab at rest and the projectile far away. All the methods share those structures, and what an impact leaves is partly chance, so their agreement doesn't make a jump between members a trend. No such energy has been checked against a measurement."], "members": [{"member": "point 1 of an evenly scattered sequence", "r²SCAN": 1.94, "r²SCAN+rVV10": 1.62, "PBEsol": 1.49, "RPBE": 2.7}, {"member": "point 2 of an evenly scattered sequence", "r²SCAN": 1.85, "r²SCAN+rVV10": 1.52, "PBEsol": 1.31, "RPBE": 2.67}, {"member": "point 3 of an evenly scattered sequence", "r²SCAN": 1.58, "r²SCAN+rVV10": 1.25, "PBEsol": 1.06, "RPBE": 2.38}, {"member": "point 4 of an evenly scattered sequence", "r²SCAN": 1.72, "r²SCAN+rVV10": 1.39, "PBEsol": 1.18, "RPBE": 2.54}, {"member": "point 5 of an evenly scattered sequence", "r²SCAN": 1.57, "r²SCAN+rVV10": 1.25, "PBEsol": 1.12, "RPBE": 2.3}, {"member": "point 6 of an evenly scattered sequence", "r²SCAN": 1.36, "r²SCAN+rVV10": 1.06, "PBEsol": 1.02, "RPBE": 2.06}, {"member": "point 7 of an evenly scattered sequence", "r²SCAN": 1.44, "r²SCAN+rVV10": 1.13, "PBEsol": 1.02, "RPBE": 2.15}, {"member": "point 8 of an evenly scattered sequence", "r²SCAN": 1.65, "r²SCAN+rVV10": 1.32, "PBEsol": 1.11, "RPBE": 2.44}, {"member": "point 9 of an evenly scattered sequence", "r²SCAN": 1.42, "r²SCAN+rVV10": 1.1, "PBEsol": 0.96, "RPBE": 2.14}, {"member": "point 10 of an evenly scattered sequence", "r²SCAN": 1.72, "r²SCAN+rVV10": 1.4, "PBEsol": 1.22, "RPBE": 2.51}, {"member": "point 11 of an evenly scattered sequence", "r²SCAN": 1.82, "r²SCAN+rVV10": 1.49, "PBEsol": 1.32, "RPBE": 2.59}, {"member": "point 12 of an evenly scattered sequence", "r²SCAN": 1.63, "r²SCAN+rVV10": 1.32, "PBEsol": 1.22, "RPBE": 2.35}, {"member": "point 13 of an evenly scattered sequence", "note": "Its own record lists a doubt.", "r²SCAN": 1.14, "r²SCAN+rVV10": 0.84, "PBEsol": 0.76, "RPBE": 1.81}, {"member": "point 14 of an evenly scattered sequence", "r²SCAN": 1.5, "r²SCAN+rVV10": 1.17, "PBEsol": 0.97, "RPBE": 2.29}, {"member": "point 15 of an evenly scattered sequence", "r²SCAN": 1.95, "r²SCAN+rVV10": 1.63, "PBEsol": 1.5, "RPBE": 2.71}, {"member": "point 16 of an evenly scattered sequence", "r²SCAN": 1.19, "r²SCAN+rVV10": 0.89, "PBEsol": 0.8, "RPBE": 1.87}, {"member": "point 17 of an evenly scattered sequence", "r²SCAN": 1.56, "r²SCAN+rVV10": 1.23, "PBEsol": 1.04, "RPBE": 2.37}, {"member": "point 18 of an evenly scattered sequence", "r²SCAN": 1.82, "r²SCAN+rVV10": 1.51, "PBEsol": 1.37, "RPBE": 2.57}, {"member": "point 19 of an evenly scattered sequence", "r²SCAN": 1.55, "r²SCAN+rVV10": 1.23, "PBEsol": 1.07, "RPBE": 2.3}, {"member": "point 20 of an evenly scattered sequence", "r²SCAN": 1.9, "r²SCAN+rVV10": 1.57, "PBEsol": 1.4, "RPBE": 2.68}, {"member": "point 21 of an evenly scattered sequence", "r²SCAN": 1.38, "r²SCAN+rVV10": 1.08, "PBEsol": 1.01, "RPBE": 2.08}, {"member": "point 22 of an evenly scattered sequence", "r²SCAN": 1.41, "r²SCAN+rVV10": 1.1, "PBEsol": 1.0, "RPBE": 2.11}, {"member": "point 23 of an evenly scattered sequence", "r²SCAN": 1.65, "r²SCAN+rVV10": 1.32, "PBEsol": 1.12, "RPBE": 2.41}, {"member": "point 24 of an evenly scattered sequence", "r²SCAN": 1.42, "r²SCAN+rVV10": 1.09, "PBEsol": 0.93, "RPBE": 2.24}], "agreement": {"margin": 0.2, "all methods": {"on_each_member's_sign": {"agree": 24, "disagree": 0}, "on_each_pair's_order": {"agree": 117, "disagree": 0, "too_close_to_tell": 159}}, "r²SCAN+rVV10 against r²SCAN": {"on_each_member's_sign": {"agree": 24, "disagree": 0}, "on_each_pair's_order": {"agree": 149, "disagree": 0, "too_close_to_tell": 127}, "mean_difference": -0.319, "mean_absolute_difference_as_percent_of_the_mean_size": 20.1, "mean_absolute_difference_in_changes_between_members_as_percent_of_their_mean_size": 4.9}, "PBEsol against r²SCAN": {"on_each_member's_sign": {"agree": 24, "disagree": 0}, "on_each_pair's_order": {"agree": 124, "disagree": 0, "too_close_to_tell": 152}, "mean_difference": -0.465, "mean_absolute_difference_as_percent_of_the_mean_size": 29.3, "mean_absolute_difference_in_changes_between_members_as_percent_of_their_mean_size": 26.7}, "RPBE against r²SCAN": {"on_each_member's_sign": {"agree": 24, "disagree": 0}, "on_each_pair's_order": {"agree": 146, "disagree": 0, "too_close_to_tell": 130}, "mean_difference": 0.754, "mean_absolute_difference_as_percent_of_the_mean_size": 47.4, "mean_absolute_difference_in_changes_between_members_as_percent_of_their_mean_size": 20.9}}}]}